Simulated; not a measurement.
{"material": "I4/mmm La₂BiO₂(101) on F-43m GaP(100)", "family": "metals on semiconductors and insulators", "design": {"substrate": "GaP", "film": "La2BiO2", "fit": 1}, "method": "One abrupt interface between two stoichiometric slabs in vacuum, at 0 K, with the film strained to the substrate. Indices are on the axes of each space group's standard setting. Each crystal was relaxed beforehand in r²SCAN+rVV10 in VASP. The learned potential PET-MAD ranked its faces and endings, and with D3 chose the arrangement, and but for magnetic metals and some other magnets set the film's thinning and inner displacements and each slab's far face, which DFT holds as they are. r²SCAN+rVV10 in our DFT code (PAW, 480 eV, dipole correction) relaxed up to 6 Å on each side of the interface, and the same atoms of each slab alone, for up to three pairs of endings. The values are those of the pair with the highest work of separation less the cost of its two cuts, which is the potential's less what the bare slabs gain in DFT. Band edges are those of the unstrained bulk crystals in HSE06, plus any spin–orbit shift from r²SCAN in VASP, lined up by the atoms' potentials in each slab's middle, and followed to the interface along any field there.", "check_against_measurements": {"summary": "The barriers were compared with published measurements on 249 pairs, whatever face was measured and with a pair's two barriers related by its measured gap, and were 0.45 eV off for electrons and 0.53 for holes (root mean square), with the largest misses on wide gaps. Their differences between two substrates under one metal beat predicting none, though for electrons only narrowly without the gaps of over 5 eV, but those between two metals on one substrate didn't: they were 0.44 eV off against 0.38, though 70% of those measured at 0.2 eV or more had the right sign. The works were compared with those of 62 pairs, mostly from liquid drops on ceramics or glass and then raised by 28% (the median by which the solid metals' calculated surface energies exceed their liquids' measured surface tensions), and were 0.76 J/m² too high on average, most of all on nitrides, SiC and diamond, and their differences were worse than predicting none (1.04 against 0.54 J/m²). The dipole is unchecked. Where two metals' barriers were calculated to differ by 0.65 eV or more, the measured difference was typically a third of that, so a ranking of metals is the calculation's, and may not hold in real contacts. The 25 electron barriers that were calculated at 0.6 eV or less, with 1.5 eV or more for holes, were 0.5 eV too low on average. About a fifth of the library was added after this comparison: most of its magnets, ordered alloys and semimetals, every crystal of over 24 atoms, and those with Pr, Nd or a noble gas. Eleven electron barriers with those metals, seven of them Cr's, were then 0.77 eV off, or 0.43 without Cr on BN, which was 2.2 eV too low. Three more were stopped unfinished.", "properties": {"electron barrier": {"bar": "missed, with an error in a change of substrate of 0.63 eV, against a bar of 0.40 and 1.31 for predicting no change", "least_change_taken_as_resolved": "0.65 eV"}, "hole barrier": {"bar": "missed, with an error in a change of substrate of 0.80 eV, against a bar of 0.40 and 1.71 for predicting no change", "least_change_taken_as_resolved": "0.8 eV"}}, "failed": {"a barrier's change between two metals on one substrate": "an error of 0.44 eV, against a bar of 0.40 and 0.38 for predicting no change", "work of separation": "an error in a change of 1.04 J/m², against a bar of 0.45 and 0.54 for predicting no change"}}, "known_limit": "Against measurements of liquid metals on crystals with a gap, this method's works of separation did worse than predicting no change. They are those of ideal, clean faces, and can be many times the measured ones, above all on diamond, SiC and nitrides. Our DFT code often warns that a k-mesh, which is shifted off Γ, lacks the crystal's symmetry. For 107 bulk crystals with that warning, the HSE06 gaps were within 0.1 eV of VASP's. Its effect on the slabs is untested.", "warnings": ["Nothing tests how far the two crystals would react in time, or whether this interface could be grown. Other faces, endings or oxygen contents can give very different values."], "caution": "Some of these results are doubtful; see the notes after them.", "substrate": {"formula": "GaP", "space_group": "F-43m", "lattice_lengths_A": [5.434, 5.434, 5.434], "face": "(100)", "cells_in_the_ending": 2, "outer_planes_before_relaxing": "Ga, P₂ at 1.4 Å, Ga₂ at 2.7 Å", "on_the_relaxed_bare_face": "each element's outermost atom lies at a depth of 0.0 Å for Ga and 0.2 Å for P", "hse06_gap_eV": 2.21, "r2scan_rvv10_gap_without_spin_orbit_coupling_eV": 1.79, "spin_orbit_coupling_included": true, "bare_ionisation_energy_eV": 5.3, "bare_electron_affinity_eV": 3.09}, "film": {"formula": "La2BiO2", "space_group": "I4/mmm", "lattice_lengths_A": [4.058, 4.058, 14.129], "face": "(101)", "cells_in_the_ending": 1, "outer_planes_before_relaxing": "O, La at 0.3 Å, La at 1.6 Å, O at 2.0 Å", "on_the_relaxed_bare_face": "each element's outermost atom lies at a depth of 0.0 Å for O, 0.4 Å for La and 2.7 Å for Bi", "note": "The lattice lengths are the unstrained crystal's, and the bare levels the strained film's.", "bare_work_function_eV": 2.02}, "fit": "3 cells of La₂BiO₂(101) on 6 of GaP(100), with [1-1-1] along [01-1], in 88.6 Å² and 129 atoms; the film is strained by +2.3% and −3.2% in the plane and +0.7% along its normal", "values": {"electron_barrier_eV": 1.86, "hole_barrier_eV": 0.35, "work_of_separation_J_per_m2": 1.12, "shortest_distance_across_A": 1.91, "interface_dipole_eV": -2.92}, "standard_errors": {}, "definitions": {"electron_barrier_eV": "The substrate's conduction edge less the Fermi level.", "hole_barrier_eV": "The Fermi level less the substrate's valence edge.", "work_of_separation_J_per_m2": "The energy to part the interface into two relaxed slabs, with the film still strained.", "shortest_distance_across_A": "The shortest distance between an atom of the substrate and one of the film.", "interface_dipole_eV": "How far joining raises the film's levels against the substrate's, from where a common vacuum level puts them."}, "search": ["the learned potential PET-MAD, with D3's dispersion, relaxed 32 placings of 4 pairs of endings, and has a work of separation of 1.09 J/m² for this one", "GaP(100) is made neutral by a partly filled outer plane, and ends, before relaxing and in 2 cells of its face, in Ga, P₂ at 1.4 Å, Ga₂ at 2.7 Å", "La₂BiO₂ ends, before relaxing and in one cell of its face, in O, La at 0.3 Å, La at 1.6 Å, O at 2.0 Å"], "other_endings": ["in the same DFT with GaP ending in P, Ga₂ at 1.4 Å, P₂ at 2.7 Å, which ranks 0.12 J/m² behind: electron barrier 0.87 eV, hole barrier 1.34 eV, dipole −3.34 eV and work of separation 1.36 J/m², with a bare ionisation energy of 6.70 eV for GaP and O–P nearest across (its joined cell's furthest atom, of P, moved 1.00 Å; less sure, for states deep in a bare slab's gap)", "in the same DFT with La₂BiO₂ ending in Bi, O at 1.0 Å, La at 1.3 Å, La at 2.6 Å, which ranks 0.15 J/m² behind: electron barrier 1.29 eV, hole barrier 0.93 eV, dipole −1.07 eV and work of separation 0.95 J/m², with a bare work function of 3.31 eV for La₂BiO₂ and O–Ga nearest across (its joined cell's furthest atom, of Bi, moved 0.99 Å)"], "bonding": "shortest distance across 1.91 Å (O–Ga, the film's atom first); contacts within 1.17 times their covalent radii and 0.7 Å of both atoms' shortest: O–Ga 2.3 per nm² at 1.91–1.94 Å, La–P 5.6 per nm² at 2.92–3.58 Å, La–Ga 2.3 per nm² at 3.29–3.31 Å", "structure": {"cell_A": [[0.0, 7.685, 0.0], [-11.528, -3.843, 0.0], [0.0, 0.0, 43.2]], "symbols": "Ga P P Ga Ga P P Ga Ga P P Ga Ga P P Ga Ga P P Ga Ga P P Ga Ga P P Ga Ga P P Ga Ga P P Ga Ga P P Ga Ga P P Ga Ga P P Ga Ga P P Ga Ga P P Ga Ga P P Ga Ga P P Ga Ga P P Ga Ga P P Ga Ga P P Ga Ga P P Ga Ga P P Ga Bi O La La O Bi O La La O Bi O La La O Bi O La La O Bi O La La O Bi O La La O Bi O La La O Bi O La La O Bi O La La O", "substrate_atoms": 84, "positions_from_the_learned_potential_A": [[-9.61, -1.92, 7.25], [-9.6, 3.59, 7.38], [-5.76, 4.1, 7.38], [-11.52, 3.84, 8.83], [-7.68, 3.84, 8.83], [-7.69, -1.92, 10.21], [-7.68, 1.92, 10.21], [-5.76, 1.92, 11.57], [-9.61, 1.92, 11.56], [-9.61, 3.84, 12.92], [-5.76, 3.84, 12.92], [-7.69, -0.0, 14.28], [-7.69, 3.84, 14.28], [-7.69, -1.92, 15.64], [-7.69, 1.92, 15.64], [-9.61, -1.92, 17.0], [-9.61, 1.92, 17.0], [-9.61, 3.84, 18.36], [-5.76, 3.84, 18.36], [-7.68, 0.03, 19.69], [-7.68, 3.85, 19.72], [-7.66, -1.88, 21.03], [-7.65, 1.92, 21.06], [-5.74, 1.88, 22.48], [-5.76, -1.75, 22.45], [-9.87, 3.84, 23.55], [-5.54, 3.92, 23.73], [-7.73, 4.17, 24.14], [-1.92, 5.77, 7.25], [-1.92, 3.59, 7.38], [-9.6, 0.25, 7.38], [-3.84, 3.84, 8.83], [-11.53, -0.0, 8.83], [-0.0, 5.76, 10.21], [-11.52, -1.92, 10.21], [-9.6, -1.92, 11.57], [-1.92, 1.92, 11.56], [-1.92, 3.84, 12.92], [-9.61, 0.0, 12.92], [-0.0, 0.0, 14.28], [0.0, 3.84, 14.28], [-11.53, 1.92, 15.64], [-11.53, -1.92, 15.64], [-1.92, 5.76, 17.0], [-1.92, 1.92, 17.0], [-1.92, 3.84, 18.36], [-9.61, 0.0, 18.36], [-11.53, 3.83, 19.73], [-0.02, 3.83, 19.69], [-0.0, 5.71, 21.06], [-0.05, 1.93, 21.06], [-9.61, -1.82, 22.33], [-9.59, 1.81, 22.37], [-2.1, 3.81, 23.89], [-9.3, 0.01, 23.92], [-11.46, -0.46, 24.32], [-5.76, 1.92, 7.25], [-5.76, -0.25, 7.38], [-1.92, 0.25, 7.38], [-7.68, -0.0, 8.83], [-3.84, -0.0, 8.83], [-3.84, 1.92, 10.21], [-3.84, 5.76, 10.21], [-1.92, 5.76, 11.57], [-5.76, -1.92, 11.56], [-5.76, 0.0, 12.92], [-1.92, -0.0, 12.92], [-3.84, 3.84, 14.28], [-3.84, -0.0, 14.28], [-3.84, 1.92, 15.64], [-3.84, 5.76, 15.64], [-5.76, 1.92, 17.0], [-5.76, -1.92, 17.0], [-5.76, 0.0, 18.36], [-1.92, 0.0, 18.36], [-3.85, 3.85, 19.75], [-3.83, 0.0, 19.71], [-3.85, 1.9, 21.08], [-3.83, 5.8, 21.09], [-1.9, 5.72, 22.47], [-1.97, 1.81, 22.49], [-5.93, 0.07, 24.0], [-1.81, -0.1, 23.89], [-3.94, -0.86, 24.89], [-3.96, 2.47, 35.95], [-4.96, -1.18, 35.82], [-6.57, 0.43, 35.65], [-5.4, 5.02, 34.1], [-3.11, 5.52, 33.76], [-4.22, 1.72, 33.03], [-5.2, 5.63, 31.77], [-2.93, 6.1, 31.51], [-5.76, 3.97, 30.22], [-3.5, 4.38, 29.86], [-4.27, 0.46, 28.88], [-5.64, 4.49, 27.9], [-3.33, 4.89, 27.52], [-6.09, 2.68, 26.46], [-3.95, 2.97, 26.39], [-7.8, 3.75, 35.95], [-8.8, 0.1, 35.82], [-10.41, 1.71, 35.65], [-9.24, -1.38, 34.1], [-6.95, -0.88, 33.76], [-8.06, 3.0, 33.03], [-9.04, -0.77, 31.77], [-6.77, -0.31, 31.51], [-9.57, -2.44, 30.23], [-7.31, -1.96, 29.82], [-8.38, 1.9, 28.84], [-9.41, -1.84, 27.9], [-7.1, -1.47, 27.51], [-10.11, 4.21, 26.44], [-7.79, 4.46, 26.03], [-0.12, 1.19, 35.95], [-1.12, 5.23, 35.82], [-2.72, -0.85, 35.65], [-1.55, 3.74, 34.1], [-10.8, 0.4, 33.76], [-0.38, 0.44, 33.03], [-1.36, 4.35, 31.77], [-10.62, 0.97, 31.51], [-1.92, 2.7, 30.2], [-11.13, -0.7, 29.88], [-0.95, 7.14, 28.76], [-1.61, 3.32, 27.9], [-10.9, -0.03, 27.69], [-2.21, 1.66, 26.28], [-11.42, -1.58, 25.9]], "relaxed_positions_A": [[-9.61, -1.92, 7.25], [-9.6, 3.59, 7.38], [-5.76, 4.1, 7.38], [-11.52, 3.84, 8.83], [-7.68, 3.84, 8.83], [-7.69, -1.92, 10.21], [-7.68, 1.92, 10.21], [-5.76, 1.92, 11.57], [-9.61, 1.92, 11.56], [-9.61, 3.84, 12.92], [-5.76, 3.84, 12.92], [-7.69, 0.0, 14.28], [-7.69, 3.84, 14.28], [-7.69, -1.92, 15.64], [-7.69, 1.92, 15.64], [-9.61, -1.92, 17.0], [-9.61, 1.92, 17.0], [-9.61, 3.84, 18.36], [-5.76, 3.84, 18.36], [-7.68, 0.04, 19.69], [-7.68, 3.85, 19.72], [-7.66, -1.86, 21.05], [-7.65, 1.93, 21.08], [-5.73, 1.89, 22.48], [-5.76, -1.76, 22.46], [-9.84, 3.84, 23.59], [-5.53, 3.91, 23.76], [-7.71, 4.19, 24.18], [-1.92, 5.77, 7.25], [-1.92, 3.59, 7.38], [-9.6, 0.25, 7.38], [-3.84, 3.84, 8.83], [-11.53, -0.0, 8.83], [-0.0, 5.76, 10.21], [-11.52, -1.92, 10.21], [-9.6, -1.92, 11.57], [-1.92, 1.92, 11.56], [-1.92, 3.84, 12.92], [-9.61, 0.0, 12.92], [0.0, 0.0, 14.28], [0.0, 3.84, 14.28], [-11.53, 1.92, 15.64], [-11.53, -1.92, 15.64], [-1.92, 5.76, 17.0], [-1.92, 1.92, 17.0], [-1.92, 3.84, 18.36], [-9.61, 0.0, 18.36], [-11.53, 3.83, 19.73], [-0.02, 3.83, 19.7], [-0.02, 5.71, 21.08], [-0.06, 1.93, 21.07], [-9.62, -1.82, 22.34], [-9.6, 1.82, 22.39], [-2.12, 3.78, 23.92], [-9.37, 0.01, 23.95], [-11.5, -0.48, 24.39], [-5.76, 1.92, 7.25], [-5.76, -0.25, 7.38], [-1.92, 0.25, 7.38], [-7.68, -0.0, 8.83], [-3.84, -0.0, 8.83], [-3.84, 1.92, 10.21], [-3.84, 5.76, 10.21], [-1.92, 5.76, 11.57], [-5.76, -1.92, 11.56], [-5.76, 0.0, 12.92], [-1.92, 0.0, 12.92], [-3.84, 3.84, 14.28], [-3.84, 0.0, 14.28], [-3.84, 1.92, 15.64], [-3.84, 5.76, 15.64], [-5.76, 1.92, 17.0], [-5.76, -1.92, 17.0], [-5.76, 0.0, 18.36], [-1.92, 0.0, 18.36], [-3.85, 3.84, 19.75], [-3.83, -0.01, 19.71], [-3.84, 1.89, 21.09], [-3.83, 5.78, 21.1], [-1.91, 5.7, 22.5], [-1.97, 1.78, 22.52], [-5.9, 0.08, 24.03], [-1.82, -0.13, 23.94], [-3.95, -0.84, 24.98], [-3.97, 2.43, 36.0], [-4.97, -1.22, 35.87], [-6.58, 0.39, 35.7], [-5.41, 4.98, 34.16], [-3.13, 5.48, 33.82], [-4.24, 1.68, 33.08], [-5.22, 5.59, 31.82], [-2.95, 6.06, 31.56], [-5.76, 3.95, 30.25], [-3.49, 4.36, 29.91], [-4.44, 0.53, 29.03], [-5.62, 4.49, 27.94], [-3.31, 4.91, 27.58], [-6.06, 2.66, 26.51], [-3.93, 2.98, 26.42], [-7.82, 3.71, 36.0], [-8.82, 0.06, 35.87], [-10.42, 1.67, 35.7], [-9.25, -1.42, 34.16], [-6.97, -0.92, 33.82], [-8.08, 2.96, 33.08], [-9.06, -0.81, 31.82], [-6.79, -0.35, 31.56], [-9.58, -2.46, 30.24], [-7.32, -1.99, 29.86], [-8.39, 1.93, 28.97], [-9.39, -1.82, 27.92], [-7.08, -1.46, 27.56], [-10.1, 4.19, 26.48], [-7.77, 4.44, 26.07], [-0.13, 1.15, 36.0], [-1.13, 5.19, 35.87], [-2.74, -0.89, 35.7], [-1.57, 3.7, 34.16], [-10.81, 0.36, 33.82], [-0.39, 0.4, 33.08], [-1.37, 4.31, 31.82], [-10.63, 0.93, 31.56], [-1.92, 2.66, 30.24], [-11.14, -0.73, 29.92], [-0.76, 7.05, 28.94], [-1.63, 3.29, 27.96], [-10.91, -0.05, 27.73], [-2.24, 1.59, 26.39], [-11.45, -1.63, 25.94]], "largest_force_eV_per_A": 0.079}, "notes_on_the_results": {"warnings": ["GaP's bare levels, and so the dipole, are those of its partly filled plane, and may be far from a real surface's. So may the line-up, where the crystals hardly bond."]}, "run_times": ["structure search with the learned potential PET-MAD and D3 (129 atoms): 227 s on 16 vCPUs (Intel Xeon).", "r²SCAN+rVV10 potentials and edges of a bulk crystal in our DFT code (2 atoms): 3 s on 16 vCPUs (AMD EPYC).", "HSE06 band edges of a bulk crystal in our DFT code (2 atoms): 8 s on 16 vCPUs (Intel Xeon).", "r²SCAN+rVV10 relaxation of a slab in our DFT code, 7 runs (45 to 129 atoms): 51 to 827 s each on 16 vCPUs (AMD EPYC).", "r²SCAN+rVV10 single point of a slab in our DFT code, 3 runs (129 atoms): 148 to 207 s each on 60 vCPUs (AMD EPYC, Intel Xeon).", "r²SCAN+rVV10 single point of a slab in our DFT code, 4 runs (45 to 84 atoms): 73 to 141 s each on 16 vCPUs (AMD EPYC, Intel Xeon)."]}